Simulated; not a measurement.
{"material": "R-3m NaHoS₂(10-14) on Pa-3 PtP₂(100)", "family": "junctions of semiconductors and insulators", "design": {"substrate": "PtP2", "film": "NaHoS2", "fit": 1}, "method": "One abrupt interface between two stoichiometric slabs in vacuum, at 0 K, with the film strained to the substrate. Indices are on the axes of each space group's standard setting. Each crystal was relaxed beforehand in r²SCAN+rVV10 in VASP. The learned potential PET-MAD ranked its faces and endings, and with D3 chose the arrangement, and but for magnetic metals and some other magnets set the film's thinning and inner displacements and each slab's far face, which DFT holds as they are. r²SCAN+rVV10 in our DFT code (PAW, 480 eV, dipole correction) relaxed up to 6 Å on each side of the interface, and the same atoms of each slab alone, for up to three pairs of endings. The values are those of the pair with the highest work of separation less the cost of its two cuts, which is the potential's less what the bare slabs gain in DFT. Band edges are those of the unstrained bulk crystals in HSE06, plus any spin–orbit shift from r²SCAN in VASP, lined up by the atoms' potentials in each slab's middle, and followed to the interface along any field there.", "check_against_measurements": {"summary": "The valence offsets were compared with published measurements on 103 pairs, whatever face was measured, and the conduction offsets on 40, many of them derived from measured gaps. They were 0.91 and 0.93 eV off (root mean square). Half of the valence offsets were within 0.38 eV, but 19 missed by over 1 eV, and the worst by 3.9 eV. Sorted afterwards, those with a face that is said to be made neutral by a partly filled plane, or with a warning of a field, did no better than predicting no change, and those with a gap of over 6 eV were about 1.2 eV off. The work and the dipole are unchecked. About a fifth of the library was added after this comparison: most of its magnets, ordered alloys and semimetals, every crystal of over 24 atoms, and those with Pr, Nd or a noble gas.", "properties": {"valence offset": {"bar": "missed, with a mean error in a change of 0.92 eV, against a bar of 0.35 and 1.76 for predicting no change", "least_change_taken_as_resolved": "0.95 eV"}, "conduction offset": {"bar": "missed, with a mean error in a change of 0.70 eV, against a bar of 0.35 and 1.42 for predicting no change", "least_change_taken_as_resolved": "0.95 eV"}}}, "known_limit": "Where our DFT code holds a lanthanide's 4f shell in the core, it uses pslibrary's PAW files with an added f projector. That projector was set by agreement with VASP, so a repeat in VASP isn't wholly independent.", "warnings": ["The 4f electrons of Ho are held in the core, as for a trivalent atom, by pslibrary's PAW files with an added f projector that was set by agreement with VASP.", "Nothing tests how far the two crystals would react in time, or whether this interface could be grown. Other faces, endings or oxygen contents can give very different values."], "caution": "Some of these results are doubtful; see the notes after them.", "substrate": {"formula": "PtP2", "space_group": "Pa-3", "lattice_lengths_A": [5.713, 5.713, 5.713], "face": "(100)", "cells_in_the_ending": 1, "outer_planes_before_relaxing": "P₂, Pt₂ at 0.6 Å, P₂ at 1.3 Å, P₂ at 2.9 Å", "on_the_relaxed_bare_face": "each element's outermost atom lies at a depth of 0.0 Å for P and 0.7 Å for Pt", "hse06_gap_eV": 1.76, "r2scan_rvv10_gap_without_spin_orbit_coupling_eV": 1.41, "spin_orbit_coupling_included": true, "bare_ionisation_energy_eV": 6.12, "bare_electron_affinity_eV": 4.36}, "film": {"formula": "NaHoS2", "space_group": "R-3m", "lattice_lengths_A": [3.932, 3.932, 19.651], "face": "(10-14)", "cells_in_the_ending": 1, "outer_planes_before_relaxing": "NaHoS₂, NaHoS₂ at 2.9 Å", "on_the_relaxed_bare_face": "each element's outermost atom lies at a depth of 0.0 Å for S, 0.1 Å for Na and 0.3 Å for Ho", "note": "The lattice lengths are the unstrained crystal's, and the bare levels the strained film's.", "hse06_gap_eV": 3.11, "r2scan_rvv10_gap_without_spin_orbit_coupling_eV": 2.61, "spin_orbit_coupling_included": true, "bare_ionisation_energy_eV": 5.79, "bare_electron_affinity_eV": 2.68}, "fit": "2 cells of NaHoS₂(10-14) on 2 of PtP₂(100), with [1-210] along [011], in 65.3 Å² and 152 atoms; the film is strained by +2.7% and +1.4% in the plane and −0.7% along its normal", "values": {"valence_offset_eV": -1.83, "conduction_offset_eV": -0.48, "work_of_separation_J_per_m2": 0.78, "shortest_distance_across_A": 2.23, "interface_dipole_eV": -2.16, "alignment": "staggered (type II), with the lower conduction edge in NaHoS₂ and the higher valence edge in PtP₂"}, "standard_errors": {}, "definitions": {"valence_offset_eV": "The film's valence edge less the substrate's.", "conduction_offset_eV": "The film's conduction edge less the substrate's.", "work_of_separation_J_per_m2": "The energy to part the interface into two relaxed slabs, with the film still strained.", "shortest_distance_across_A": "The shortest distance between an atom of the substrate and one of the film.", "interface_dipole_eV": "How far joining raises the film's levels against the substrate's, from where a common vacuum level puts them."}, "search": ["the learned potential PET-MAD, with D3's dispersion, relaxed 32 placings, and has a work of separation of 0.96 J/m² for this one", "PtP₂ ends, before relaxing and in one cell of its face, in P₂, Pt₂ at 0.6 Å, P₂ at 1.3 Å, P₂ at 2.9 Å", "NaHoS₂ ends, before relaxing and in one cell of its face, in NaHoS₂, NaHoS₂ at 2.9 Å", "the potential has no spin, and was given Y in place of Ho"], "other_endings": [], "bonding": "shortest distance across 2.23 Å (S–P, the film's atom first); contacts within 1.17 times their covalent radii and 0.7 Å of both atoms' shortest: S–P 3.1 per nm² at 2.23–2.24 Å, Ho–Pt 3.1 per nm² at 2.89–2.90 Å, Na–Pt 3.1 per nm² at 3.07–3.08 Å, Ho–P 1.5 per nm² at 3.38 Å", "structure": {"cell_A": [[5.713, 5.713, 0.0], [-5.713, 5.713, 0.0], [0.0, 0.0, 53.76]], "symbols": "P P Pt Pt P P P P Pt Pt P P P P Pt Pt P P P P Pt Pt P P P P Pt Pt P P P P Pt Pt P P P P Pt Pt P P P P Pt Pt P P P P Pt Pt P P P P Pt Pt P P P P Pt Pt P P P P Pt Pt P P P P Pt Pt P P P P Pt Pt P P P P Pt Pt P P P P Pt Pt P P S Na Ho S S Na Ho S S Na Ho S S Na Ho S S Na Ho S S Na Ho S S Na Ho S S Na Ho S S Na Ho S S Na Ho S S Na Ho S S Na Ho S S Na Ho S S Na Ho S", "substrate_atoms": 96, "positions_from_the_learned_potential_A": [[3.55, 3.59, 6.67], [-0.69, 6.44, 6.66], [-0.04, 2.86, 7.34], [-2.81, 5.72, 7.35], [2.22, 2.24, 7.77], [0.63, 5.1, 7.77], [3.49, 5.07, 9.49], [-0.63, 7.93, 9.49], [-5.71, 5.71, 10.1], [-2.86, 8.56, 10.1], [-3.49, 6.35, 10.71], [0.64, 3.49, 10.71], [3.48, 3.48, 12.31], [-0.63, 6.34, 12.31], [0.0, 2.86, 12.94], [-2.86, 5.71, 12.94], [2.23, 2.23, 13.57], [0.63, 5.08, 13.57], [3.48, 5.08, 15.17], [-0.63, 7.94, 15.17], [0.0, 0.0, 15.8], [-2.86, 8.57, 15.8], [-3.48, 6.34, 16.43], [0.63, 3.48, 16.43], [3.48, 3.48, 18.03], [-0.63, 6.34, 18.03], [0.0, 2.86, 18.66], [-2.86, 5.71, 18.66], [2.23, 2.23, 19.28], [0.63, 5.08, 19.28], [3.48, 5.08, 20.88], [-0.63, 7.94, 20.88], [0.0, 0.0, 21.51], [-2.86, 8.57, 21.51], [-3.48, 6.34, 22.14], [0.63, 3.48, 22.14], [3.49, 3.5, 23.74], [-0.63, 6.35, 23.74], [-0.0, 2.87, 24.37], [-2.84, 5.71, 24.35], [2.22, 2.22, 24.94], [0.64, 5.09, 24.97], [3.52, 5.1, 26.67], [-0.65, 7.98, 26.72], [0.04, 0.06, 27.07], [2.81, 2.91, 27.14], [-3.58, 6.51, 27.71], [0.66, 3.58, 27.84], [-2.16, 3.59, 6.67], [-0.69, 0.73, 6.66], [-0.04, 8.57, 7.34], [2.9, 5.72, 7.35], [2.22, 7.95, 7.77], [-5.08, 5.1, 7.77], [-2.22, 5.07, 9.49], [-0.63, 2.22, 9.49], [0.0, 5.71, 10.1], [2.85, 8.56, 10.1], [2.22, 6.35, 10.71], [0.64, 9.2, 10.71], [-2.23, 3.48, 12.31], [-0.63, 0.63, 12.31], [0.0, 8.57, 12.94], [2.86, 5.71, 12.94], [2.23, 7.94, 13.57], [0.63, 10.8, 13.57], [-2.23, 5.08, 15.17], [-0.63, 2.23, 15.17], [0.0, 5.71, 15.8], [2.86, 8.57, 15.8], [2.23, 6.34, 16.43], [0.63, 9.2, 16.43], [-2.23, 3.48, 18.03], [-0.63, 0.63, 18.03], [0.0, 8.57, 18.66], [2.86, 5.71, 18.66], [2.23, 7.94, 19.28], [0.63, 10.8, 19.28], [-2.23, 5.08, 20.88], [-0.63, 2.23, 20.88], [0.0, 5.71, 21.51], [2.86, 8.57, 21.51], [2.23, 6.34, 22.14], [0.63, 9.2, 22.14], [-2.22, 3.49, 23.74], [-0.64, 0.65, 23.73], [-0.01, 8.57, 24.35], [2.86, 5.72, 24.36], [2.21, 7.94, 24.94], [-5.07, 5.07, 24.91], [-2.2, 5.13, 26.71], [-0.66, 2.27, 26.67], [0.03, 5.77, 27.24], [-2.88, 2.92, 27.17], [2.21, 6.45, 27.82], [0.72, 9.4, 27.69], [3.3, 5.41, 47.1], [-2.5, 2.64, 47.0], [-5.46, 5.6, 46.83], [0.18, 8.52, 46.93], [-2.46, 8.31, 44.2], [3.14, 5.56, 44.22], [0.32, 8.39, 44.21], [-2.65, 2.78, 44.13], [0.37, 8.35, 41.45], [-5.45, 5.58, 41.39], [-2.59, 2.72, 41.39], [3.01, 5.67, 41.33], [0.34, 5.53, 38.67], [0.23, 8.47, 38.61], [3.08, 5.62, 38.61], [-5.59, 5.71, 38.55], [3.15, 5.57, 35.9], [-2.67, 2.8, 35.83], [-5.52, 5.65, 35.83], [0.08, 8.6, 35.77], [-2.61, 8.46, 33.07], [3.0, 5.7, 33.08], [0.16, 8.53, 33.07], [-2.77, 2.9, 32.88], [0.12, 8.5, 30.4], [-5.6, 5.73, 30.14], [-0.02, 5.82, 30.19], [2.78, 5.93, 29.89], [0.44, 2.55, 47.1], [0.36, 5.49, 47.0], [-2.6, 8.45, 46.83], [-2.67, 5.67, 46.93], [-5.32, 5.46, 44.2], [0.29, 2.71, 44.22], [-2.54, 5.53, 44.21], [0.21, 5.64, 44.13], [-2.48, 5.49, 41.45], [-2.59, 8.44, 41.39], [0.26, 5.58, 41.39], [0.16, 2.81, 41.33], [-2.52, 2.67, 38.67], [-2.63, 5.62, 38.61], [0.23, 2.76, 38.61], [-2.74, 8.56, 38.55], [0.3, 2.71, 35.9], [0.19, 5.66, 35.83], [-2.67, 8.51, 35.83], [-2.77, 5.75, 35.77], [-5.48, 5.6, 33.06], [0.17, 2.84, 33.05], [-2.7, 5.68, 33.07], [0.07, 5.76, 32.93], [-2.69, 5.65, 30.39], [-2.73, 8.56, 30.17], [-2.87, 3.0, 30.12], [0.05, 3.04, 29.91]], "relaxed_positions_A": [[3.55, 3.59, 6.67], [-0.69, 6.44, 6.66], [-0.04, 2.86, 7.34], [-2.81, 5.72, 7.35], [2.22, 2.24, 7.77], [0.63, 5.1, 7.77], [3.49, 5.07, 9.49], [-0.63, 7.93, 9.49], [-5.71, 5.71, 10.1], [-2.86, 8.56, 10.1], [-3.49, 6.35, 10.71], [0.64, 3.49, 10.71], [3.48, 3.48, 12.31], [-0.63, 6.34, 12.31], [0.0, 2.86, 12.94], [-2.86, 5.71, 12.94], [2.23, 2.23, 13.57], [0.63, 5.08, 13.57], [3.48, 5.08, 15.17], [-0.63, 7.94, 15.17], [0.0, 0.0, 15.8], [-2.86, 8.57, 15.8], [-3.48, 6.34, 16.43], [0.63, 3.48, 16.43], [3.48, 3.48, 18.03], [-0.63, 6.34, 18.03], [0.0, 2.86, 18.66], [-2.86, 5.71, 18.66], [2.23, 2.23, 19.28], [0.63, 5.08, 19.28], [3.48, 5.08, 20.88], [-0.63, 7.94, 20.88], [0.0, 0.0, 21.51], [-2.86, 8.57, 21.51], [-3.48, 6.34, 22.14], [0.63, 3.48, 22.14], [3.48, 3.51, 23.75], [-0.62, 6.34, 23.74], [-0.01, 2.89, 24.38], [-2.84, 5.72, 24.37], [2.21, 2.23, 24.96], [0.64, 5.11, 24.99], [3.5, 5.18, 26.65], [-0.65, 8.04, 26.67], [0.01, 0.15, 27.09], [2.83, 2.99, 27.14], [-3.59, 6.61, 27.7], [0.63, 3.66, 27.82], [-2.16, 3.59, 6.67], [-0.69, 0.73, 6.66], [-0.04, 8.57, 7.34], [2.9, 5.72, 7.35], [2.22, 7.95, 7.77], [-5.08, 5.1, 7.77], [-2.22, 5.07, 9.49], [-0.63, 2.22, 9.49], [0.0, 5.71, 10.1], [2.85, 8.56, 10.1], [2.22, 6.35, 10.71], [0.64, 9.2, 10.71], [-2.23, 3.48, 12.31], [-0.63, 0.63, 12.31], [0.0, 8.57, 12.94], [2.86, 5.71, 12.94], [2.23, 7.94, 13.57], [0.63, 10.8, 13.57], [-2.23, 5.08, 15.17], [-0.63, 2.23, 15.17], [0.0, 5.71, 15.8], [2.86, 8.57, 15.8], [2.23, 6.34, 16.43], [0.63, 9.2, 16.43], [-2.23, 3.48, 18.03], [-0.63, 0.63, 18.03], [0.0, 8.57, 18.66], [2.86, 5.71, 18.66], [2.23, 7.94, 19.28], [0.63, 10.8, 19.28], [-2.23, 5.08, 20.88], [-0.63, 2.23, 20.88], [0.0, 5.71, 21.51], [2.86, 8.57, 21.51], [2.23, 6.34, 22.14], [0.63, 9.2, 22.14], [-2.23, 3.5, 23.74], [-0.64, 0.66, 23.75], [-0.02, 8.57, 24.35], [2.85, 5.73, 24.36], [2.21, 7.95, 24.97], [-5.07, 5.08, 24.94], [-2.21, 5.2, 26.72], [-0.7, 2.34, 26.69], [0.01, 5.85, 27.29], [-2.9, 2.99, 27.23], [2.2, 6.53, 27.81], [0.69, 9.48, 27.67], [3.34, 5.4, 47.09], [-2.46, 2.63, 46.99], [-5.42, 5.59, 46.82], [0.22, 8.52, 46.93], [-2.42, 8.31, 44.19], [3.19, 5.55, 44.21], [0.36, 8.38, 44.21], [-2.6, 2.78, 44.13], [0.41, 8.34, 41.45], [-5.41, 5.57, 41.39], [-2.55, 2.71, 41.39], [3.06, 5.66, 41.32], [0.38, 5.52, 38.67], [0.27, 8.47, 38.61], [3.12, 5.61, 38.61], [-5.55, 5.7, 38.54], [3.2, 5.56, 35.89], [-2.63, 2.79, 35.83], [-5.48, 5.65, 35.83], [0.12, 8.59, 35.77], [-2.57, 8.45, 33.11], [3.02, 5.7, 33.06], [0.2, 8.53, 33.06], [-2.74, 2.91, 32.9], [0.16, 8.53, 30.41], [-5.59, 5.76, 30.17], [0.0, 5.86, 30.18], [2.79, 5.97, 29.88], [0.48, 2.54, 47.09], [0.4, 5.49, 46.99], [-2.56, 8.44, 46.82], [-2.63, 5.66, 46.93], [-5.28, 5.45, 44.19], [0.33, 2.7, 44.21], [-2.5, 5.52, 44.21], [0.25, 5.63, 44.13], [-2.44, 5.48, 41.45], [-2.55, 8.43, 41.39], [0.31, 5.57, 41.39], [0.2, 2.81, 41.32], [-2.48, 2.66, 38.67], [-2.59, 5.61, 38.61], [0.27, 2.75, 38.61], [-2.7, 8.56, 38.54], [0.34, 2.7, 35.89], [0.23, 5.65, 35.83], [-2.63, 8.5, 35.83], [-2.73, 5.74, 35.77], [-5.43, 5.59, 33.1], [0.2, 2.85, 33.05], [-2.66, 5.67, 33.06], [0.09, 5.78, 32.94], [-2.66, 5.66, 30.42], [-2.71, 8.57, 30.2], [-2.82, 3.02, 30.12], [0.08, 3.1, 29.91]], "largest_force_eV_per_A": 0.037}, "notes_on_the_results": {"warnings": ["Alone, the slab of PtP₂ has states deep in its gap, as a face that isn't fully reconstructed does. Its bare levels, the dipole and the work may therefore be far from a real surface's, and so may the line-up where the crystals hardly bond.", "The joined cell has next to no gap in r²SCAN, so the offsets depend on how the states there are filled."]}, "run_times": ["structure search with the learned potential PET-MAD and D3 (152 atoms): 334 s on 16 vCPUs (AMD EPYC).", "r²SCAN+rVV10 potentials and edges of a bulk crystal in our DFT code, 2 runs (4 to 12 atoms): 4 s each on 16 vCPUs (AMD EPYC).", "HSE06 band edges of a bulk crystal in our DFT code (12 atoms): 7 s on 16 vCPUs (AMD EPYC).", "HSE06 band edges of a bulk crystal in our DFT code (4 atoms): 23 s on 16 vCPUs (Intel Xeon).", "r²SCAN+rVV10 relaxation of a slab in our DFT code, 3 runs (56 to 152 atoms): 27 to 469 s each on 16 vCPUs (AMD EPYC, Intel Xeon).", "r²SCAN+rVV10 single point of a slab in our DFT code, 3 runs (56 to 152 atoms): 37 to 265 s each on 16 vCPUs (AMD EPYC)."]}